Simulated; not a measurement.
{"subject": "Diffusion of Ru along the coincidence interface of Cu(111) with Ti(0001)", "series": ["Solutes and the host's own atoms diffusing along the coincidence interface of Cu(111) with Ti(0001), in which the moving element changes", "Diffusion of Ru along interfaces of Cu (fcc), in which the liner or cap changes"], "method": "Plane-wave PAW r²SCAN, at a cutoff of 450 eV, with no spin–orbit coupling, zero-point energy, tunnelling or entropy. The periodic cell has 120 sites and one defect, 8.8 Å from its images. Its size is fixed, as are the atoms at its second interface, 14.7 Å away through the Cu and 9.2 Å on the other side. The perfect crystal's cell has 108 sites, and meshes that are about as dense. A learned potential proposed the defect's forms and the hops between them, some of several atoms at once, from 4.5 Å into the Cu, where heights are negative, to 1.0 Å beyond the interface. The guest wasn't tried on the sites of the Ti or inside that, where it may lie lower. An optimiser of ours then relaxed on r²SCAN's forces the forms that might be lowest, and the forms and saddles of the lowest routes, aiming at 0.03 eV/Å, on 6 k-points and with a Gaussian smearing of 0.25 eV. It passed by those of the host's hops that the potential, corrected by the case's DFT results, put about 0.3 eV or more under their route's top. Hops in which atoms pass from site to site in a ring round the cell were left out. Each relaxed hop was traced from end to end, in steps that move no atom by more than about 1 Å, so a short one may have no points but its ends and its top. No frequencies were calculated. Each energy is a single point on 35 k-points, with a search for lower electronic states, extrapolated from a smearing of 0.15 eV. There the program solves a few k-points and interpolates to the rest, and the search's trials take a coarser mesh. The other methods are such single points on r²SCAN's deciding structures, on 35 k-points, scaled to their own volume of Cu: PBEsol (360 eV, lengths × 0.9964) and RPBE (360 eV, lengths × 1.0269). Lengths, charges and moments are r²SCAN's. A route is a chain of hops that carries Ru on without end, at least partly along the named direction, and its migration barrier is its highest point over that defect's lowest form. A guest and its vacancy or extra atom travel together, within about half the cell's width, so routes on which they part are left out. Each activation energy counts from the lowest state in its own cell, so where the interface binds the mover it can have a higher one than the crystal and still carry more. An activation energy adds the cost of forming that defect from the lowest state of Ru in the same cell, with the host's atoms taken from or given to the perfect crystal.", "known_errors": "In random cases without a gap, a second search, twice as hard and on another potential, changed the easiest direction's value by 0.03 eV on average (2% of the mean value), and by over 0.1 eV in 4 of 32, and the other direction's by 0.02 eV on average (1% of the mean value), and by over 0.1 eV in 3 of 32. In tests, mostly of metals' grain boundaries, a new search in a cell of about twice the area changed the easiest direction's value by 0.15 eV on average (8% of the mean value), and by over 0.1 eV in 7 of 12, and the other direction's by 0.13 eV on average (6% of the mean value), and by over 0.1 eV in 3 of 11. One ordered boundary or interface at 0 K isn't a real one, which is more disordered and has many routes.", "lab_check": "This sort missed its lab check, of activation energies along wires' interfaces. Differences between liners or caps were off by 0.39 eV, or 128% of their measured size. Real liners and caps are often amorphous, and ours are crystals.", "clean_interface": {"method": "r²SCAN", "surface_cells_of_wire_and_partner": [4, 3], "angle_between_their_shortest_lattice_vectors_deg": 30.0, "wire_strain_percent": 0, "partner_principal_strains_percent": [-0.6, -0.6], "wire_thickness_A": 14.7, "partner_thickness_A": 9.2, "wire_atoms_in_a_full_layer": 12, "wire_atoms_added_at_the_interface": 0, "wires_outer_layers": [{"atoms": 12, "spacing_from_the_partners_first_layer_A": 2.27}], "pairs_across_the_interface": {"Cu-Ti": {"shortest_A": 2.49, "within_3.5_A": {"pairs_per_nm2": 54.2, "mean_A": 2.88}}}, "work_of_separation_J_m2": 3.37, "work_of_parting_one_layer_within_the_wire_J_m2": 2.93, "found_by": "learned potentials' searches over translations and the number of the wire's atoms, with the lowest forms relaxed in r²SCAN. The orientation and termination were chosen, and the interface was kept sharp."}, "doubts": ["Some of these results are doubtful; see the notes after them."], "in_the_perfect_crystal": [{"defect": "Ru on a site", "searched": {"PET-MAD": {"starts": 5, "forms": 1}, "r²SCAN": {"forms": 1}}, "forms": [{"form": "A", "Ru": {"neighbours_A": {"Cu": [2.55, 2.55, 2.55, 2.55, 2.55, 2.56, 2.56, 2.56, 2.56, 2.56, 2.56, 2.56]}, "next_atom_beyond_those_A": 3.58, "Voronoi_volume_A3": 11.8, "from_the_nearest_Cu_site_A": 0.0, "Bader_charge_e": -0.25, "moment_muB": -0.0}, "over_the_lowest_form_eV": {"r²SCAN": 0.0}}], "lowest_form_over_the_lowest_state_of_Ru_here_eV": {"r²SCAN": 0.0, "PBEsol": 0.0, "RPBE": 0.0}}, {"defect": "Ru in place of Cu, with one Cu vacancy", "searched": {"PET-MAD": {"starts": 20, "forms": 6, "paths": 9}, "r²SCAN": {"forms": 6, "paths": 1}}, "forms": [{"form": "A", "Ru": {"neighbours_A": {"Cu": [2.54, 2.55, 2.55, 2.55, 2.55, 2.55, 2.56, 2.56, 2.56, 2.56, 2.56, 2.56]}, "next_atom_beyond_those_A": 3.56, "Voronoi_volume_A3": 11.8, "from_the_nearest_Cu_site_A": 0.02, "Bader_charge_e": -0.25, "moment_muB": -0.0}, "emptiest_Cu_site_before_it_was_emptied": {"neighbours_A": {"Cu": [2.53, 2.53, 2.53, 2.53, 2.53, 2.53, 2.53, 2.53, 2.53, 2.53, 2.53, 2.53]}, "next_atom_beyond_those_A": 3.58, "Voronoi_volume_A3": 11.4}, "nearest_atom_to_that_site_now_A": 2.48, "Ru_to_that_A": 4.36, "over_the_lowest_form_eV": {"r²SCAN": 0.0}}, {"form": "B", "Ru": {"neighbours_A": {"Cu": [2.55, 2.55, 2.55, 2.56, 2.56, 2.56, 2.56, 2.56, 2.56, 2.56, 2.56, 2.56]}, "next_atom_beyond_those_A": 3.57, "Voronoi_volume_A3": 11.8, "from_the_nearest_Cu_site_A": 0.01, "Bader_charge_e": -0.25, "moment_muB": 0.0}, "emptiest_Cu_site_before_it_was_emptied": {"neighbours_A": {"Cu": [2.53, 2.53, 2.53, 2.53, 2.53, 2.53, 2.53, 2.53, 2.53, 2.53, 2.53, 2.53]}, "next_atom_beyond_those_A": 3.58, "Voronoi_volume_A3": 11.4}, "nearest_atom_to_that_site_now_A": 2.49, "Ru_to_that_A": 5.65, "over_the_lowest_form_eV": {"r²SCAN": 0.05}}, {"form": "C", "Ru": {"neighbours_A": {"Cu": [2.55, 2.55, 2.55, 2.55, 2.56, 2.56, 2.56, 2.56, 2.56, 2.56, 2.56, 2.58]}, "next_atom_beyond_those_A": 3.57, "Voronoi_volume_A3": 11.8, "from_the_nearest_Cu_site_A": 0.01, "Bader_charge_e": -0.25, "moment_muB": -0.0}, "emptiest_Cu_site_before_it_was_emptied": {"neighbours_A": {"Cu": [2.53, 2.53, 2.53, 2.53, 2.53, 2.53, 2.53, 2.53, 2.53, 2.53, 2.53, 2.53]}, "next_atom_beyond_those_A": 3.58, "Voronoi_volume_A3": 11.4}, "nearest_atom_to_that_site_now_A": 2.46, "Ru_to_that_A": 5.04, "over_the_lowest_form_eV": {"r²SCAN": 0.1}}, {"form": "D", "Ru": {"neighbours_A": {"Cu": [2.52, 2.52, 2.52, 2.52, 2.55, 2.55, 2.57, 2.57, 2.58, 2.58, 2.58]}, "next_atom_beyond_those_A": 3.49, "Voronoi_volume_A3": 12.7, "from_the_nearest_Cu_site_A": 0.06, "Bader_charge_e": -0.23, "moment_muB": 0.0}, "emptiest_Cu_site_before_it_was_emptied": {"neighbours_A": {"Cu": [2.53, 2.53, 2.53, 2.53, 2.53, 2.53, 2.53, 2.53, 2.53, 2.53, 2.53, 2.53]}, "next_atom_beyond_those_A": 3.58, "Voronoi_volume_A3": 11.4}, "nearest_atom_to_that_site_now_A": 2.46, "Ru_to_that_A": 2.46, "over_the_lowest_form_eV": {"r²SCAN": 0.13}}], "lowest_form_over_the_lowest_state_of_Ru_here_eV": {"r²SCAN": 1.13, "PBEsol": 1.23, "RPBE": 0.98}, "main_hops": [{"hop": 1, "between_forms": ["D", "D"], "atoms_that_move_A": [["Ru", 2.4]], "Ru_at_the_top": {"neighbours_A": {"Cu": [2.41, 2.41, 2.41, 2.41, 2.73, 2.73, 2.73, 2.73]}, "next_atom_beyond_those_A": 3.28, "Voronoi_volume_A3": 14.8, "Bader_charge_e": -0.03, "moment_muB": 1.37}, "top_over_its_two_ends_eV": {"r²SCAN": [1.14, 1.14]}, "top_over_the_lowest_form_eV": {"r²SCAN": 1.26}}], "lowest_route_in_any_direction": {"hops_in_a_repeat": 5, "repeat_A": 2.53, "highest_hop": 1, "migration_barrier_eV": {"r²SCAN": 1.26, "PBEsol": 1.33, "RPBE": 1.22}}}, {"defect": "Ru as an interstitial, or on a site beside an interstitial Cu atom", "not_calculated": "The learned potential put this defect's forms, and any routes that it found, over 1 eV above another's."}], "at_the_interface": [{"defect": "Ru on a site", "searched": {"PET-MAD": {"starts": 20, "forms": 4}, "r²SCAN": {"forms": 2}}, "forms": [{"form": "A", "Ru": {"height_A": -0.8, "neighbours_A": {"Ti": [2.27, 2.79, 2.82], "Cu": [2.49, 2.6, 2.61, 2.62, 2.63, 2.67, 2.73, 2.79, 2.84]}, "next_atom_beyond_those_A": 3.62, "Voronoi_volume_A3": 13.0, "from_the_nearest_Cu_site_A": 0.35, "moment_muB": -0.0}, "over_the_lowest_form_eV": {"r²SCAN": 0.0}}, {"form": "B", "Ru": {"height_A": -0.76, "neighbours_A": {"Ti": [2.51, 2.51, 2.52], "Cu": [2.52, 2.52, 2.52, 2.67, 2.67, 2.67, 2.83, 2.84, 2.84]}, "next_atom_beyond_those_A": 3.82, "Voronoi_volume_A3": 12.7, "from_the_nearest_Cu_site_A": 0.31, "moment_muB": 0.0}, "over_the_lowest_form_eV": {"r²SCAN": 0.01}}], "lowest_form_over_the_lowest_state_of_Ru_here_eV": {"r²SCAN": 0.0, "PBEsol": 0.0, "RPBE": 0.0}}, {"defect": "Ru in place of Cu, with one Cu vacancy", "searched": {"PET-MAD": {"starts": 96, "forms": 53, "paths": 140}, "r²SCAN": {"forms": 18, "paths": 12, "further_tops_looked_at": 12}}, "forms": [{"form": "A", "Ru": {"height_A": -0.77, "neighbours_A": {"Ti": [2.43, 2.44, 2.7, 2.92], "Cu": [2.57, 2.58, 2.58, 2.58, 2.68, 2.77, 2.78, 2.89]}, "next_atom_beyond_those_A": 3.61, "Voronoi_volume_A3": 13.1, "from_the_nearest_Cu_site_A": 0.55, "moment_muB": -0.0}, "emptiest_Cu_site_before_it_was_emptied": {"height_A": -1.15, "neighbours_A": {"Cu": [2.42, 2.5, 2.53, 2.53, 2.54, 2.54, 2.54, 2.58, 2.64], "Ti": [2.49]}, "next_atom_beyond_those_A": 3.13, "Voronoi_volume_A3": 12.5}, "nearest_atom_to_that_site_now_A": 1.48, "Ru_to_that_A": 2.0, "host_atoms_well_off_their_sites": 1, "over_the_lowest_form_eV": {"r²SCAN": 0.0}}, {"form": "B", "Ru": {"height_A": -0.76, "neighbours_A": {"Ti": [2.36, 2.54, 2.74, 2.98], "Cu": [2.55, 2.57, 2.6, 2.6, 2.7, 2.73, 2.74, 2.88]}, "next_atom_beyond_those_A": 3.65, "Voronoi_volume_A3": 13.2, "from_the_nearest_Cu_site_A": 0.55, "moment_muB": 0.02}, "emptiest_Cu_site_before_it_was_emptied": {"height_A": -1.15, "neighbours_A": {"Cu": [2.42, 2.5, 2.53, 2.53, 2.54, 2.54, 2.54, 2.58, 2.64], "Ti": [2.49]}, "next_atom_beyond_those_A": 3.13, "Voronoi_volume_A3": 12.5}, "nearest_atom_to_that_site_now_A": 1.55, "Ru_to_that_A": 2.34, "host_atoms_well_off_their_sites": 1, "over_the_lowest_form_eV": {"r²SCAN": 0.07}}, {"form": "C", "Ru": {"height_A": -0.83, "neighbours_A": {"Ti": [2.36, 2.55, 2.58], "Cu": [2.54, 2.58, 2.6, 2.64, 2.65, 2.69, 2.71, 2.81]}, "next_atom_beyond_those_A": 3.29, "Voronoi_volume_A3": 12.9, "from_the_nearest_Cu_site_A": 0.48, "moment_muB": 0.0}, "emptiest_Cu_site_before_it_was_emptied": {"height_A": -1.15, "neighbours_A": {"Cu": [2.42, 2.5, 2.53, 2.53, 2.54, 2.54, 2.54, 2.58, 2.64], "Ti": [2.49]}, "next_atom_beyond_those_A": 3.13, "Voronoi_volume_A3": 12.5}, "nearest_atom_to_that_site_now_A": 1.54, "Ru_to_that_A": 2.81, "host_atoms_well_off_their_sites": 1, "over_the_lowest_form_eV": {"r²SCAN": 0.07}}, {"form": "D", "Ru": {"height_A": -0.77, "neighbours_A": {"Ti": [2.34, 2.51, 3.02], "Cu": [2.54, 2.58, 2.6, 2.64, 2.64, 2.64, 2.77, 2.77, 2.85]}, "next_atom_beyond_those_A": 3.27, "Voronoi_volume_A3": 13.0, "from_the_nearest_Cu_site_A": 0.52, "moment_muB": 0.0}, "emptiest_Cu_site_before_it_was_emptied": {"height_A": -1.15, "neighbours_A": {"Cu": [2.42, 2.5, 2.53, 2.53, 2.54, 2.54, 2.54, 2.58, 2.64], "Ti": [2.49]}, "next_atom_beyond_those_A": 3.13, "Voronoi_volume_A3": 12.5}, "nearest_atom_to_that_site_now_A": 1.69, "Ru_to_that_A": 3.94, "host_atoms_well_off_their_sites": 1, "over_the_lowest_form_eV": {"r²SCAN": 0.11}}, {"form": "E", "Ru": {"height_A": -0.8, "neighbours_A": {"Ti": [2.26, 2.72, 2.84], "Cu": [2.47, 2.58, 2.61, 2.62, 2.62, 2.68, 2.8, 2.83]}, "next_atom_beyond_those_A": 3.55, "Voronoi_volume_A3": 13.5, "from_the_nearest_Cu_site_A": 0.36, "moment_muB": -0.0}, "emptiest_Cu_site_before_it_was_emptied": {"height_A": -3.23, "neighbours_A": {"Cu": [2.5, 2.51, 2.52, 2.52, 2.52, 2.53, 2.54, 2.54, 2.54, 2.55, 2.58, 2.59]}, "next_atom_beyond_those_A": 3.49, "Voronoi_volume_A3": 11.5}, "nearest_atom_to_that_site_now_A": 2.47, "Ru_to_that_A": 2.75, "over_the_lowest_form_eV": {"r²SCAN": 0.72}}], "main_hops": [{"hop": 1, "between_forms": ["one that isn't listed", "one that isn't listed"], "atoms_that_move_A": [["Cu", 2.38], ["Cu", 2.33], ["Ti", 0.97]], "Cu_at_the_top": {"height_A": -3.21, "neighbours_A": {"Cu": [2.47, 2.49, 2.49, 2.5, 2.52, 2.53, 2.53, 2.54, 2.54, 2.55, 2.56]}, "next_atom_beyond_those_A": 3.38, "Voronoi_volume_A3": 11.9, "moment_muB": -0.0}, "top_over_the_lowest_form_eV": {"r²SCAN": 1.0}}, {"hop": 2, "between_forms": ["C", "B"], "atoms_that_move_A": [["Cu", 2.56], ["Cu", 2.37], ["Ti", 0.89], ["Ti", 0.88]], "Cu_at_the_top": {"height_A": -1.11, "neighbours_A": {"Cu": [2.29, 2.33, 2.38, 2.42, 2.6, 2.7], "Ti": [2.49]}, "next_atom_beyond_those_A": 2.91, "Voronoi_volume_A3": 13.4, "moment_muB": -0.0}, "top_over_its_two_ends_eV": {"r²SCAN": [0.97, 0.97]}, "top_over_the_lowest_form_eV": {"r²SCAN": 1.04}}, {"hop": 3, "between_forms": ["one that isn't listed", "one that isn't listed"], "atoms_that_move_A": [["Cu", 2.47], ["Cu", 2.32], ["Ti", 0.97]], "Cu_at_the_top": {"height_A": -1.05, "neighbours_A": {"Cu": [2.32, 2.37, 2.41, 2.62], "Ti": [2.54, 2.77, 2.83]}, "next_atom_beyond_those_A": 2.96, "Voronoi_volume_A3": 14.9, "moment_muB": -0.0}, "top_over_the_lowest_form_eV": {"r²SCAN": 1.07}}, {"hop": 4, "between_forms": ["B", "E"], "atoms_that_move_A": [["Cu", 2.53], ["Ru", 2.21], ["Ti", 1.0]], "Ru_at_the_top": {"height_A": -0.85, "neighbours_A": {"Ti": [2.3, 2.3], "Cu": [2.47, 2.5, 2.55]}, "next_atom_beyond_those_A": 2.87, "Voronoi_volume_A3": 14.9, "moment_muB": 0.0}, "top_over_its_two_ends_eV": {"r²SCAN": [1.05, 0.4]}, "top_over_the_lowest_form_eV": {"r²SCAN": 1.12}}], "lowest_route_along_[-101]": {"hops_in_a_repeat": 18, "repeat_A": {"[-101]": 2.53, "[1-21]": 4.38}, "highest_hop": 4, "migration_barrier_eV": {"r²SCAN": 1.12, "PBEsol": 1.16, "RPBE": 0.92}}, "lowest_route_along_[1-21]": {"hops_in_a_repeat": 18, "repeat_A": {"[-101]": 2.53, "[1-21]": 4.38}, "highest_hop": 4, "migration_barrier_eV": {"r²SCAN": 1.12, "PBEsol": 1.16, "RPBE": 0.92}}}, {"defect": "Ru as an interstitial, or on a site beside an interstitial Cu atom", "searched": {"PET-MAD": {"starts": 117, "forms": 28, "paths": 104}, "r²SCAN": {"forms": 2, "paths": 4, "further_tops_looked_at": 8}}, "forms": [{"form": "A", "Ru": {"height_A": 1.06, "neighbours_A": {"Ti": [2.18, 2.26, 2.3]}, "next_atom_beyond_those_A": 2.67, "Voronoi_volume_A3": 13.0, "from_the_nearest_Cu_site_A": 2.43, "moment_muB": 0.0}, "host_atoms_well_off_their_sites": 1, "over_the_lowest_form_eV": {"r²SCAN": 0.0}}, {"form": "B", "Ru": {"height_A": 1.04, "neighbours_A": {"Ti": [2.19, 2.22, 2.31]}, "next_atom_beyond_those_A": 2.56, "Voronoi_volume_A3": 13.2, "from_the_nearest_Cu_site_A": 2.3, "moment_muB": -0.01}, "host_atoms_well_off_their_sites": 1, "over_the_lowest_form_eV": {"r²SCAN": 0.02}}], "main_hops": [{"hop": 1, "between_forms": ["A", "A"], "atoms_that_move_A": [["Ru", 2.76], ["Ti", 1.13], ["Ti", 1.07]], "Ru_at_the_top": {"height_A": 1.55, "neighbours_A": {"Ti": [2.29, 2.3, 2.33, 2.52, 2.53]}, "next_atom_beyond_those_A": 2.79, "Voronoi_volume_A3": 13.6, "moment_muB": 0.0}, "top_over_its_two_ends_eV": {"r²SCAN": [0.26, 0.26]}, "top_over_the_lowest_form_eV": {"r²SCAN": 0.26}}], "lowest_route_along_[-101]": {"hops_in_a_repeat": 2, "repeat_A": {"[-101]": 5.06, "[1-21]": 0.0}, "highest_hop": 1, "migration_barrier_eV": {"r²SCAN": 0.26, "PBEsol": 0.23, "RPBE": 0.13}}, "lowest_route_along_[1-21]": {"hops_in_a_repeat": 2, "repeat_A": {"[-101]": 2.53, "[1-21]": 4.38}, "highest_hop": 1, "migration_barrier_eV": {"r²SCAN": 0.26, "PBEsol": 0.23, "RPBE": 0.13}}}], "result": {"in the perfect crystal": {"carried_in_r²SCAN_by": "Ru in place of Cu, with one Cu vacancy", "activation_energy_eV": {"r²SCAN": 2.39, "PBEsol": 2.56, "RPBE": 2.2}}, "along [-101]": {"carried_in_r²SCAN_by": "Ru in place of Cu, with one Cu vacancy", "activation_energy_eV": {"r²SCAN": 1.59, "PBEsol": 1.59, "RPBE": 1.42}}, "along [1-21]": {"carried_in_r²SCAN_by": "Ru in place of Cu, with one Cu vacancy", "activation_energy_eV": {"r²SCAN": 1.59, "PBEsol": 1.59, "RPBE": 1.42}}, "segregation_energy_eV_negative_if_bound": {"r²SCAN": -1.17, "PBEsol": -1.12, "RPBE": -1.12}, "easiest_top_over_the_lowest_state_in_the_perfect_crystal_eV": {"r²SCAN": 0.42, "PBEsol": 0.47, "RPBE": 0.31}, "easiest_direction_less_the_perfect_crystal_eV": {"r²SCAN": -0.8, "PBEsol": -0.97, "RPBE": -0.78}, "agreement": "The methods agree on the sign. In r²SCAN, PBEsol and RPBE the activation energy is lower along the interface. They span 0.19 eV, or 20% of the largest.", "with_the_segregation_energy_counted": {"about": "That difference plus the segregation energy is the change in the activation energy of the flux of Ru, while it's dilute and in equilibrium with the perfect crystal. A strongly bound one soon fills its sites, and then gains less.", "easiest_direction_less_the_perfect_crystal_eV": {"r²SCAN": -1.97, "PBEsol": -2.09, "RPBE": -1.89}, "agreement": "The methods agree on the sign. In r²SCAN, PBEsol and RPBE that flux has a lower activation energy along the interface. They span 0.20 eV, or 10% of the largest."}, "log10_rates": {"about": "The common logarithm of (kT/h) exp(−E/kT), per second, with that activation energy as E. The prefactor is assumed, and entropies and correlation are left out, so it may be off by a few powers of ten.", "at_100_C": {"easiest direction": {"r²SCAN": -8.6, "PBEsol": -8.6, "RPBE": -6.3, "spread": 2.3}, "perfect crystal": {"r²SCAN": -19.4, "PBEsol": -21.7, "RPBE": -16.8, "spread": 4.9}}, "at_400_C": {"easiest direction": {"r²SCAN": 1.2, "PBEsol": 1.2, "RPBE": 2.5, "spread": 1.3}, "perfect crystal": {"r²SCAN": -4.7, "PBEsol": -6.0, "RPBE": -3.3, "spread": 2.7}}}}, "structures": {"of": "Ru in place of Cu, with one Cu vacancy, at the interface, relaxed in r²SCAN", "cell_A": [[7.5846, 4.379, 0.0], [-7.5846, 4.379, 0.0], [0.0, 0.0, 23.9018]], "interface_at_z_A": 11.95, "symbols": "Ti Ti Ti Ti Ti Ti Ti Ti Ti Cu Cu Cu Cu Cu Cu Cu Cu Cu Cu Cu Cu Ti Ti Ti Ti Ti Ti Ti Ti Ti Ti Ti Ti Ti Ti Ti Ti Ti Ti Ti Ti Ti Ti Ti Ti Ti Ti Ti Cu Cu Cu Cu Cu Cu Cu Cu Cu Cu Cu Cu Cu Cu Cu Cu Cu Cu Cu Cu Cu Cu Cu Cu Cu Cu Cu Cu Cu Cu Cu Cu Cu Cu Cu Cu Cu Cu Cu Cu Cu Cu Cu Cu Cu Cu Cu Cu Cu Cu Cu Cu Cu Cu Cu Cu Cu Cu Cu Cu Cu Cu Cu Cu Cu Cu Cu Cu Cu Cu Ru", "lowest_form_A": [[1.73, 2.94, 19.98], [-0.8, 1.48, 19.98], [1.73, 0.02, 19.99], [-0.8, 7.32, 19.98], [-3.32, 5.86, 19.98], [-0.8, 4.4, 19.99], [4.26, 7.32, 19.98], [1.73, 5.86, 19.98], [4.26, 4.4, 19.99], [0.47, 2.21, 22.22], [1.73, 0.02, 22.43], [4.26, 0.02, 22.22], [3.0, 2.22, 22.22], [-2.05, 6.59, 22.22], [-0.8, 4.4, 22.43], [1.73, 4.4, 22.22], [0.47, 6.6, 22.22], [3.0, 6.59, 22.22], [4.26, 4.4, 22.43], [6.78, 4.4, 22.22], [5.52, 6.6, 22.22], [2.69, 1.31, 13.13], [0.18, -0.14, 13.13], [0.26, 2.61, 12.16], [1.72, 2.86, 15.23], [-0.7, 1.46, 15.23], [1.81, -0.09, 15.44], [2.6, 1.46, 17.73], [0.07, -0.0, 17.73], [0.07, 2.91, 17.68], [0.16, 5.64, 13.1], [-2.3, 4.21, 13.1], [-2.42, 7.26, 13.06], [-0.77, 7.21, 15.32], [-3.22, 5.8, 15.32], [-0.69, 4.25, 15.29], [0.06, 5.82, 17.74], [-2.44, 4.37, 17.74], [-2.46, 7.29, 17.76], [5.16, 5.76, 13.11], [2.66, 4.32, 13.1], [2.62, 7.28, 13.1], [4.28, 7.25, 15.34], [1.81, 5.82, 15.34], [4.34, 4.28, 15.34], [5.13, 5.82, 17.74], [2.61, 4.36, 17.74], [2.6, 7.29, 17.77], [1.7, 1.56, 0.49], [0.46, 3.72, 0.51], [-2.11, 3.73, 0.5], [-0.83, 1.55, 0.46], [2.94, 0.86, 2.56], [1.67, 3.05, 2.58], [-0.85, 3.05, 2.56], [0.41, 0.87, 2.56], [4.18, 0.18, 4.63], [2.91, 2.37, 4.64], [0.39, 2.37, 4.65], [1.65, 0.19, 4.63], [-2.15, 3.87, 6.68], [-0.9, 1.69, 6.73], [1.62, 1.69, 6.74], [0.36, 3.88, 6.72], [-0.9, 3.2, 8.81], [0.33, 1.03, 8.86], [2.85, 1.02, 8.82], [1.58, 3.19, 8.84], [4.08, 0.34, 10.88], [2.88, 2.61, 10.91], [-0.83, 5.94, 0.49], [-2.07, 8.1, 0.5], [-4.64, 8.11, 0.5], [-3.36, 5.93, 0.46], [0.41, 5.25, 2.55], [-0.85, 7.43, 2.57], [-3.39, 7.43, 2.55], [-2.12, 5.24, 2.55], [1.64, 4.57, 4.63], [0.38, 6.76, 4.63], [-2.15, 6.75, 4.62], [-0.87, 4.56, 4.63], [-4.71, 8.25, 6.69], [-3.44, 6.06, 6.7], [-0.9, 6.08, 6.68], [-2.18, 8.27, 6.68], [-3.47, 7.58, 8.74], [-2.19, 5.36, 8.72], [0.33, 5.41, 8.76], [-0.92, 7.61, 8.73], [-2.18, 6.84, 10.67], [-0.95, 4.71, 10.85], [1.51, 4.73, 10.85], [0.32, 6.94, 10.88], [4.23, 5.94, 0.49], [2.99, 8.1, 0.5], [0.42, 8.11, 0.5], [1.7, 5.93, 0.45], [5.47, 5.24, 2.55], [4.21, 7.43, 2.57], [1.68, 7.44, 2.55], [2.93, 5.25, 2.55], [6.7, 4.57, 4.63], [5.45, 6.75, 4.63], [2.91, 6.76, 4.62], [4.17, 4.56, 4.62], [0.36, 8.28, 6.7], [1.62, 6.09, 6.69], [4.15, 6.07, 6.69], [2.89, 8.27, 6.7], [1.6, 7.61, 8.77], [2.85, 5.36, 8.73], [5.38, 5.4, 8.78], [4.14, 7.58, 8.74], [2.89, 6.82, 10.71], [4.11, 4.69, 10.88], [6.54, 4.73, 10.91], [5.39, 6.96, 10.85], [1.52, 0.44, 11.18]], "top_of_the_easiest_route_A": [[1.73, 2.94, 19.98], [-0.8, 1.48, 19.98], [1.73, 0.02, 19.99], [-0.8, 7.32, 19.98], [-3.32, 5.86, 19.98], [-0.8, 4.4, 19.99], [4.26, 7.32, 19.98], [1.73, 5.86, 19.98], [4.26, 4.4, 19.99], [0.47, 2.21, 22.22], [1.73, 0.02, 22.43], [4.26, 0.02, 22.22], [3.0, 2.22, 22.22], [-2.05, 6.59, 22.22], [-0.8, 4.4, 22.43], [1.73, 4.4, 22.22], [0.47, 6.6, 22.22], [3.0, 6.59, 22.22], [4.26, 4.4, 22.43], [6.78, 4.4, 22.22], [5.52, 6.6, 22.22], [2.75, 1.38, 13.1], [0.1, 0.06, 13.16], [0.22, 2.94, 12.86], [1.78, 2.91, 15.26], [-0.82, 1.55, 15.31], [1.79, 0.06, 15.38], [2.59, 1.48, 17.76], [0.07, 0.03, 17.74], [0.08, 2.95, 17.71], [0.07, 5.84, 13.09], [-2.34, 4.39, 13.09], [-2.42, 7.37, 13.12], [-0.74, 7.29, 15.35], [-3.26, 5.87, 15.34], [-0.69, 4.38, 15.32], [0.05, 5.85, 17.75], [-2.44, 4.39, 17.73], [-2.46, 7.35, 17.76], [5.09, 5.93, 12.77], [2.66, 4.46, 13.1], [2.53, 7.38, 13.08], [4.26, 7.3, 15.27], [1.75, 5.88, 15.34], [4.35, 4.45, 15.3], [5.12, 5.86, 17.71], [2.61, 4.4, 17.73], [2.59, 7.34, 17.75], [1.7, 1.5, 0.49], [0.46, 3.66, 0.5], [-2.1, 3.66, 0.49], [-0.82, 1.48, 0.46], [2.94, 0.74, 2.55], [1.68, 2.93, 2.56], [-0.85, 2.93, 2.55], [0.42, 0.74, 2.56], [4.19, 0.02, 4.61], [2.92, 2.19, 4.62], [0.39, 2.19, 4.63], [1.66, 0.01, 4.64], [-2.16, 3.66, 6.66], [-0.89, 1.47, 6.74], [1.62, 1.45, 6.71], [0.37, 3.67, 6.66], [-0.91, 2.99, 8.72], [0.3, 0.74, 8.88], [2.86, 0.74, 8.79], [1.57, 2.93, 8.72], [1.49, 0.13, 10.95], [3.98, -0.17, 10.89], [2.68, 2.27, 10.79], [-0.82, 5.88, 0.49], [-2.07, 8.04, 0.5], [-4.63, 8.04, 0.49], [-3.36, 5.86, 0.45], [0.42, 5.13, 2.54], [-0.85, 7.32, 2.57], [-3.38, 7.31, 2.55], [-2.12, 5.13, 2.54], [1.66, 4.4, 4.61], [0.4, 6.59, 4.62], [-2.14, 6.59, 4.62], [-0.87, 4.4, 4.6], [-4.69, 8.03, 6.67], [-3.43, 5.85, 6.68], [-0.9, 5.85, 6.66], [-2.16, 8.04, 6.71], [-3.46, 7.3, 8.74], [-2.21, 5.09, 8.72], [0.36, 5.15, 8.7], [-0.93, 7.26, 8.76], [-2.43, 6.35, 10.84], [-0.91, 4.56, 10.81], [1.49, 4.37, 10.82], [0.51, 6.65, 10.78], [4.24, 5.88, 0.5], [2.99, 8.04, 0.5], [0.43, 8.04, 0.49], [1.7, 5.86, 0.45], [5.48, 5.12, 2.56], [4.22, 7.31, 2.57], [1.68, 7.31, 2.55], [2.94, 5.13, 2.54], [6.72, 4.39, 4.65], [5.46, 6.57, 4.63], [2.93, 6.58, 4.62], [4.19, 4.39, 4.62], [0.38, 8.04, 6.73], [1.65, 5.86, 6.67], [4.18, 5.84, 6.71], [2.92, 8.04, 6.7], [1.68, 7.33, 8.76], [2.88, 5.08, 8.73], [5.42, 5.11, 8.85], [4.18, 7.28, 8.78], [2.99, 6.38, 10.82], [4.09, 4.26, 10.87], [6.48, 4.0, 10.92], [-1.0, 2.08, 11.1]]}, "notes_on_the_results": {"doubts": ["For Ru in place of Cu, with one Cu vacancy, at the interface: in its lowest form the two sides have sheared by 0.4 Å, which one defect couldn't do to a wide interface, so its energy depends on the cell's coverage.", "For Ru in place of Cu, with one Cu vacancy, at the interface: the host can rebuild around it into a structure that is 0.13 eV lower in r²SCAN, at the relaxations' settings. That was set aside, so its forms here are only metastable, and a route through rebuilt ones might have a lower top.", "For Ru as an interstitial, or on a site beside an interstitial Cu atom, at the interface: in this narrow cell its displaced atoms can form a row that closes on its own image, which is no lone defect. Such forms were set aside, with the hops whose proposed paths pass them, though one such form lies 0.10 eV lower in r²SCAN, at the relaxations' settings. ", "For Ru as an interstitial, or on a site beside an interstitial Cu atom, at the interface: the host can rebuild around it into a structure that is 0.33 eV lower in r²SCAN, at the relaxations' settings. That was set aside, so its forms here are only metastable, and a route through rebuilt ones might have a lower top.", "For Ru as an interstitial, or on a site beside an interstitial Cu atom, at the interface: it probably lies lower just beyond the searched zone, so it may not stay at the interface."]}, "run_times": ["search for forms and paths on the learned potential PET-MAD, 25 runs (107 to 121 atoms): 2 to 2,925 s each on 8 vCPUs (AMD EPYC, Intel Xeon).", "search for forms and paths on the learned potential PET-MAD, 3 runs (119 to 121 atoms): 72 to 950 s each on 16 vCPUs (AMD EPYC, Intel Xeon).", "force constants on the learned potential PET-MAD, from which DFT's optimiser starts, 25 runs (119 to 121 atoms): 35 to 143 s each on 8 vCPUs (AMD EPYC, Intel Xeon).", "r²SCAN relaxations of forms, paths and saddles in the DFT code, 32 runs (119 to 121 atoms): 26 to 862 s each on one H100.", "r²SCAN single point, with a search for lower electronic states, in the DFT code, 20 runs (107 to 121 atoms): 31 to 199 s each on one H100.", "PBEsol stresses of the perfect crystal, for its lattice, in the DFT code (1 atoms): 4 s on 16 vCPUs (AMD EPYC).", "PBEsol single point, with a search for lower electronic states, in the DFT code, 12 runs (107 to 121 atoms): 20 to 29 s each on one H100.", "RPBE stresses of the perfect crystal, for its lattice, in the DFT code (1 atoms): 5 s on 16 vCPUs (AMD EPYC).", "RPBE single point, with a search for lower electronic states, in the DFT code, 12 runs (107 to 121 atoms): 22 to 61 s each on one H100.", "r²SCAN single point, with a search for lower electronic states, in the DFT code (120 atoms): 58 s on one H200.", "PBEsol single point, with a search for lower electronic states, in the DFT code (120 atoms): 21 s on one H200.", "RPBE single point, with a search for lower electronic states, in the DFT code (120 atoms): 23 s on one H200.", "r²SCAN relaxations of forms, paths and saddles in the DFT code, 7 runs (107 to 108 atoms): 572 to 1,474 s each on 8 vCPUs (AMD EPYC 9755).", "r²SCAN single point, with a search for lower electronic states, in the DFT code (108 atoms): 371 s on 16 vCPUs (AMD EPYC).", "PBEsol single point, with a search for lower electronic states, in the DFT code (108 atoms): 311 s on 8 vCPUs (AMD EPYC).", "RPBE single point, with a search for lower electronic states, in the DFT code (108 atoms): 339 s on 8 vCPUs (AMD EPYC)."]}